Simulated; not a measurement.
{"formula": "NiSb2Se4", "space_group": "C2/m", "property": "effective masses", "method": {"name": "r²SCAN+rVV10 without spin–orbit coupling or phonons, as the bare bands' conductivity masses, averaged over each edge's carriers at 300 K", "program": "The DFT code and BoltzTraP2 26.3.1", "known_error": "We have no test on magnets, whose masses depend strongly on the functional."}, "notes": ["The layers lie in the ab plane.", "A carrier's mass is the harmonic mean over directions.", "The distance to the next band is the least at one k-point, among the states within 0.1 eV of the edge.", "Spin–orbit coupling on its heavy atoms can change the masses markedly.", "The moments are held in their order, which a real crystal may have lost at 300 K. Another order, even of nearly the same energy, can halve or double a heavy mass.", "The remaining notes are on the crystal's structure and ground state.", "Without a U, the gap in r²SCAN+rVV10 of a compound with moments on an open d shell can be several times too narrow.", "r²SCAN+rVV10 can choose the wrong magnetic order, or give one to a crystal that really has none."], "caution": "Some of these results are doubtful; see the notes after them.", "structure": {"cell": {"a": 12.533, "b": 3.896, "c": 15.464, "beta": 113.26}, "sites": [["Ni", "2a", 0, 0, 0], ["Ni", "2d", 0, 0.5, 0.5], ["Sb", "4i", 0.1486, 0, 0.3737], ["Sb", "4i", 0.2229, 0, 0.8664], ["Se", "4i", 0.1456, 0, 0.5433], ["Se", "4i", 0.1447, 0, 0.1638], ["Se", "4i", 0.3869, 0, 0.0368], ["Se", "4i", 0.486, 0, 0.3302]], "relaxed_in": "r²SCAN+rVV10", "starting_structure": "a guess, made by putting other elements into another crystal's structure, and relaxing or resizing it with learned potentials"}, "values": {"electron_mass_mₑ": 0.9, "electron_masses_by_direction_mₑ": {"along a": 0.6, "along b": 0.62, "normal to the ab plane": 20}, "electron_mass_within_layers_mₑ": 0.61, "electron_density_of_states_mass_mₑ": 2.3, "effective_density_of_conduction_states_at_300_K_per_cm3": 9e+19, "distance_to_the_next_conduction_band_of_its_spin_eV": 0.13, "hole_mass_mₑ": 1.3, "hole_masses_by_direction_mₑ": {"along b": 0.58, "at 11° from [101]": 1.8, "at 2° from [10−1]": 9.4}, "hole_mass_within_layers_mₑ": 1.0, "hole_density_of_states_mass_mₑ": 3.1, "effective_density_of_valence_states_at_300_K_per_cm3": 1.3e+20, "distance_to_the_next_valence_band_of_its_spin_eV": 0.09}, "ground_state": {"method": "r²SCAN+rVV10", "program": "dft", "energy_above_hull_meV_per_atom": 18, "magnetic_order": "antiferromagnetic"}, "notes_on_the_results": {"notes": ["The gap of these bands, 0.60 eV, is well under HSE06's, 1.26, but HSE06 can overstate the gaps of such compounds, so either may be the nearer.", "The magnetic cell is twice as large as the crystal's primitive cell. That folds the bands, so the next band can be the same one, brought from another wavevector."]}, "run_times": {"this_property": ["r²SCAN+rVV10 single point with band energies, 7 runs (28 atoms, 60 k-points, spin-polarised): from 24 s (bands at 2 k-points) to 5.6 min (bands at 320 k-points) on 16 vCPUs (AMD EPYC), summing to 20 min.", "BoltzTraP2, band interpolation and Boltzmann transport (28 atoms, 18 bands, 744 irreducible k-points): 15 s on 4 vCPUs (AMD EPYC).", "Together these used 5.3 vCPU-hours."]}}